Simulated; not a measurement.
{"material": "amorphous Si₅₈Ta₃₂Mg₁₀ oxide", "family": "silicate, aluminate and oxynitride glasses", "design": {"Al": 0, "Mg": 10, "Sr": 0, "La": 0, "Y": 0, "Sc": 0, "Ta": 32, "Ti": 0, "nitrogen": 0}, "nominal_atomic_percent": {"Si": 18.95, "Ta": 10.46, "Mg": 3.27, "O": 67.32}, "method": "One small cell of this glass, which a learned potential quenched from the melt. r²SCAN in the DFT code relaxed the atoms without spin, in a cell whose volume the potential had set, and HSE06 was run on the result. A gap lies between a cell's highest filled and lowest empty levels at Γ, so tail and defect states count. The formation energy is from the elements' crystals and O₂ and N₂ molecules, with no correction. The quench is many orders of magnitude faster than any real melt's, and the glass has no hydrogen or pores, so a deposited film may be denser or lighter. This composition may crystallise or unmix when it is really melted.", "check_against_measurements": "None of these values has been checked against measurements.", "atoms_in_the_cell": {"Mg": 2, "O": 52, "Si": 15, "Ta": 8}, "shows_crystalline_order": false, "formation_energy_ev_per_atom": -2.909, "r2scan_gap_ev": 3.689, "hse06_gap_ev": 4.825, "relaxation": {"converged": true, "steps": 9, "energy_change_ev": -0.24, "largest_force_left_ev_per_angstrom": 0.065}, "structure_from_the_learned_potential": {"cubic_cell_side_angstrom": 10.537, "positions_angstrom": {"Mg": [[10.388, 4.337, 6.855], [3.995, 8.33, 4.217]], "O": [[4.159, 6.943, 2.775], [0.514, 9.543, 2.149], [8.147, 9.616, 1.41], [2.957, 1.109, 1.786], [3.014, 9.563, 8.238], [9.667, 5.99, 7.653], [5.084, 8.221, 5.77], [2.588, 2.326, 8.036], [7.311, 6.919, 5.93], [9.324, 7.9, 9.446], [3.668, 6.484, 8.704], [5.296, 3.145, 10.469], [7.145, 3.37, 3.743], [9.55, 2.459, 4.567], [0.245, 9.711, 8.129], [1.078, 6.741, 9.349], [9.156, 8.238, 4.188], [7.36, 4.475, 1.002], [2.163, 9.891, 0.056], [2.821, 6.536, 4.933], [3.799, 10.127, 3.81], [9.54, 5.375, 10.284], [8.406, 10.257, 9.283], [9.778, 0.903, 0.589], [6.258, 10.367, 6.869], [2.678, 1.987, 4.2], [5.395, 5.906, 0.007], [10.133, 4.029, 2.457], [8.448, 8.875, 7.1], [8.241, 5.838, 3.318], [1.85, 5.561, 7.13], [0.656, 1.528, 2.722], [6.038, 7.594, 8.518], [5.098, 4.354, 2.195], [9.784, 7.013, 1.668], [2.234, 4.403, 9.49], [7.246, 2.157, 6.014], [0.227, 6.193, 5.18], [0.109, 3.175, 8.33], [6.148, 1.961, 8.374], [4.719, 4.251, 4.579], [4.565, 1.779, 6.244], [1.827, 0.249, 6.311], [4.551, 0.534, 9.904], [4.362, 8.454, 10.282], [2.043, 4.424, 3.115], [7.006, 1.204, 0.276], [1.577, 8.18, 6.468], [1.455, 2.128, 10.412], [1.286, 3.266, 5.688], [5.065, 1.887, 3.197], [8.646, 4.483, 5.68]], "Si": [[9.992, 6.442, 9.142], [3.55, 9.781, 9.782], [3.648, 1.031, 3.22], [8.131, 3.071, 5.021], [4.886, 7.102, 9.559], [5.572, 3.369, 3.48], [9.263, 9.183, 8.441], [2.226, 5.802, 8.724], [1.568, 6.664, 5.96], [1.485, 2.996, 9.074], [8.343, 0.276, 0.263], [1.653, 9.539, 7.356], [6.061, 1.422, 6.86], [5.725, 1.668, 9.903], [5.784, 4.486, 0.669]], "Ta": [[8.795, 6.399, 4.99], [2.651, 1.916, 6.205], [0.724, 3.009, 3.756], [9.49, 8.673, 2.398], [1.185, 0.675, 1.058], [3.566, 5.41, 3.541], [6.494, 8.446, 6.885], [9.022, 5.194, 1.576]]}}, "structure_relaxed_by_dft": {"cubic_cell_side_angstrom": 10.537, "positions_angstrom": {"Mg": [[10.356, 4.332, 6.888], [4.046, 8.333, 4.178]], "O": [[4.136, 6.911, 2.765], [0.56, 9.571, 2.19], [8.193, 9.616, 1.418], [2.961, 0.968, 1.821], [3.03, 9.559, 8.228], [9.664, 6.016, 7.616], [5.096, 8.198, 5.77], [2.501, 2.315, 7.989], [7.281, 6.935, 5.861], [9.353, 7.906, 9.432], [3.648, 6.56, 8.674], [5.323, 3.139, 10.475], [7.117, 3.373, 3.734], [9.522, 2.458, 4.503], [0.253, 9.724, 8.14], [1.068, 6.67, 9.346], [9.199, 8.218, 4.192], [7.316, 4.543, 1.057], [2.143, 9.907, 10.534], [2.826, 6.56, 4.946], [3.811, 10.153, 3.948], [9.498, 5.41, 10.294], [8.368, 10.226, 9.251], [9.828, 0.832, 0.508], [6.259, 10.347, 6.9], [2.644, 2.01, 4.18], [5.333, 5.903, 0.001], [10.118, 4.084, 2.432], [8.475, 8.826, 7.065], [8.234, 5.887, 3.339], [1.858, 5.523, 7.143], [0.644, 1.617, 2.663], [6.042, 7.602, 8.526], [5.028, 4.344, 2.202], [9.804, 7.042, 1.679], [2.396, 4.391, 9.5], [7.246, 2.142, 5.998], [0.245, 6.135, 5.197], [0.13, 3.352, 8.47], [6.166, 1.964, 8.366], [4.699, 4.228, 4.591], [4.568, 1.752, 6.25], [1.831, 0.205, 6.286], [4.556, 0.548, 9.893], [4.375, 8.478, 10.292], [2.018, 4.469, 3.117], [7.026, 1.187, 0.271], [1.553, 8.137, 6.518], [1.533, 2.12, 10.416], [1.223, 3.19, 5.698], [5.041, 1.87, 3.202], [8.627, 4.483, 5.665]], "Si": [[9.983, 6.443, 9.113], [3.556, 9.795, 9.769], [3.636, 1.009, 3.263], [8.115, 3.077, 4.995], [4.869, 7.122, 9.553], [5.536, 3.358, 3.481], [9.266, 9.17, 8.414], [2.251, 5.784, 8.724], [1.569, 6.628, 5.984], [1.525, 3.051, 9.109], [8.358, 0.245, 0.231], [1.651, 9.515, 7.365], [6.066, 1.404, 6.855], [5.753, 1.666, 9.898], [5.745, 4.498, 0.695]], "Ta": [[8.807, 6.416, 5.02], [2.655, 1.869, 6.193], [0.715, 3.042, 3.74], [9.533, 8.702, 2.413], [1.205, 0.676, 1.026], [3.55, 5.415, 3.583], [6.495, 8.433, 6.88], [9.006, 5.255, 1.58]]}}, "run_times": ["a learned potential's quench at 7 K/ps in LAMMPS, 4 melts to a run, 4 runs (401 atoms): 3,547 to 3,625 s each on 4 vCPUs (AMD EPYC).", "a learned potential's quench of 6 small cells in LAMMPS (79 atoms): 180 s on 4 vCPUs (AMD EPYC).", "r²SCAN relaxation, 6 runs (77 to 79 atoms): 29 to 68 s each on 16 vCPUs (AMD EPYC, Intel Xeon).", "r²SCAN single point, 6 runs (77 to 79 atoms): 5 to 9 s each on 16 vCPUs (AMD EPYC, Intel Xeon).", "HSE06 single point, 6 runs (77 to 79 atoms): 16 to 26 s each on 16 vCPUs (AMD EPYC, Intel Xeon)."]}